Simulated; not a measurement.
{"series": "Pairs of Si on a site of Sb with a defect on a site of Sb in zinc-blende GaSb, at the charge 0", "what_changes": "the partner", "about": "These values are gathered from the members' own records, and the series may have further members that aren't given here. A pair of members is compared in the methods that have both. The methods disagree on it if two put it in opposite orders, each by more than any stated margin, and it's otherwise too close to tell if one is within that margin. Signs are counted likewise. A percentage is null where the mean size is within the margin. Agreement between methods doesn't show that they're right.", "quantities": [{"quantity": "the relaxation volume, in Å³", "methods_and_checks": ["Plane-wave PAW DFT, from supercells' stresses, with each method on its own lattice. Against measurements, and as a share of their mean size, HSE06 missed the volumes of 12 dopants in Si, Ge, GaAs and diamond by 20% on average, the pressure shifts of 16 levels in Si, Ge, GaAs and InP by 19%, and the traceless dipoles of 6 defects in Si and diamond by 26%, with every clear sign right. Most of those levels' shifts are largely the band's own. No other host was checked, and so no oxide or nitride."], "members": [{"member": "Te on a site of Sb", "HSE06": -11.3, "DD-r²SCAN": -11.4, "r²SCAN": -11.7}, {"member": "a vacancy of Sb", "HSE06": -27.6, "DD-r²SCAN": -28.6, "r²SCAN": -29.3}], "agreement": {"margin": 0.7, "all methods": {"on_each_member's_sign": {"agree": 2, "disagree": 0}, "on_each_pair's_order": {"agree": 1, "disagree": 0}}, "DD-r²SCAN against HSE06": {"on_each_member's_sign": {"agree": 2, "disagree": 0}, "on_each_pair's_order": {"agree": 1, "disagree": 0}, "mean_difference": -0.55, "mean_absolute_difference_as_percent_of_the_mean_size": 2.8, "mean_absolute_difference_in_changes_between_members_as_percent_of_their_mean_size": 5.5}, "r²SCAN against HSE06": {"on_each_member's_sign": {"agree": 2, "disagree": 0}, "on_each_pair's_order": {"agree": 1, "disagree": 0}, "mean_difference": -1.05, "mean_absolute_difference_as_percent_of_the_mean_size": 5.4, "mean_absolute_difference_in_changes_between_members_as_percent_of_their_mean_size": 8.0}}}]}